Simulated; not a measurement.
{"formula": "Rb5SbO5", "space_group": "C2/c", "property": "orbital make-up of the electronic states", "method": {"name": "r²SCAN, with Löwdin's projections of the states", "program": "our DFT code", "known_error": "In our tests on 61 crystals, our DFT code and VASP agreed within 0.05 eV on a centre and 1 point on a share nine times in ten, but another choice of orbitals often changes a share by 10 to 60% of itself, and typically moves a centre by 0.1 eV, or by 0.3 for an early metal's d and 0.7 for a metal's p."}, "notes": ["Our DFT code projects the states on free atoms' orbitals, made orthogonal by Löwdin's method, and our own script averages over energy, so counts and shares are approximate.", "A shell's centre is the mean energy of the middle 80% of its filled states, over all its element's atoms, and its marks are the means around their 10% and 90% points. Its count includes its share of the bonds, so a formally empty shell has one too.", "What a shell has below the lowest energy that is counted, as in the 2s bands of N, O and F, is left out, so its count can be short.", "Energies are from the valence-band top, and states are counted down to −12 eV, or −17 for Rb 4p and Sb 5s. A shell may have gaps between its marks, so its centre is a mean and needn't be a level. Weight in a distant band can pull a mark far out, and the centre too.", "The shares of the highest filled and the lowest empty state are means over any states that are degenerate with them. Those within 0.3 eV can differ, since a flatter band nearby can outweigh that state.", "These states are calculated without spin–orbit coupling, which would split Rb 4p and Sb 5p.", "The remaining notes are on the crystal's structure and ground state.", "The gap in r²SCAN is typically 20 to 30% too narrow, by our tests."], "caution": "Some of these results are doubtful; see the notes after them.", "values": {"filled_shells": {"Rb 4p": {"electrons_per_atom": 5.9, "centre_eV": -10.4, "lower_mark_eV": -11.0, "upper_mark_eV": -9.8}, "Sb 5s": {"electrons_per_atom": 0.7, "centre_eV": -6.64, "lower_mark_eV": -7.1, "upper_mark_eV": -6.6}, "Sb 5p": {"electrons_per_atom": 1.2, "centre_eV": -3.26, "lower_mark_eV": -3.4, "upper_mark_eV": -3.1}, "O 2p": {"electrons_per_atom": 5.2, "centre_eV": -1.25, "lower_mark_eV": -3.8, "upper_mark_eV": -0.2}}, "shares_within_0.3_eV_of_the_valence_band_top_percent": {"O 2p": 96, "the rest": 4}, "shares_within_0.3_eV_of_the_conduction_band_bottom_percent": {"O 2p": 10, "Sb 5s": 3, "the rest": 87}, "shares_of_the_highest_filled_state_percent": {"O 2p": 97, "the rest": 3}, "shares_of_the_lowest_empty_state_percent": {"O 2p": 7, "Sb 5s": 3, "the rest": 90}}, "structure": {"cell": {"a": 7.221, "b": 11.852, "c": 11.321, "beta": 106.36}, "sites": [["Rb", "4e", 0, 0.0596, 0.25], ["Rb", "8f", 0.1057, 0.1372, 0.5418], ["Rb", "8f", 0.1184, 0.3995, 0.0999], ["Sb", "4e", 0, 0.6494, 0.25], ["O", "4e", 0, 0.8146, 0.25], ["O", "8f", 0.1542, 0.3513, 0.627], ["O", "8f", 0.2022, 0.4373, 0.8671]], "relaxed_in": "r²SCAN", "starting_structure": "a guess, made by putting other elements into another crystal's structure, and relaxing or resizing it with learned potentials"}, "ground_state": {"method": "r²SCAN", "program": "our DFT code", "energy_above_hull_meV_per_atom": 0, "magnetic_order": "none"}, "notes_on_the_results": {"notes": ["The highest energy at which Rb 4p holds most of the states is −9.63 eV, and the next band begins 2.85 eV above that.", "The rest of the states lies in shells that aren't named, such as most elements' outer s, or in no orbital, as between the atoms. At the conduction-band bottom it is so large that the named shells are a poor description. Most metals' empty p shells aren't projected on, so their neighbours' counts and shares take in part of that weight.", "The remaining notes are on the crystal's structure and ground state.", "Only estimates put some other structures of this formula higher, so one may still be lower. They rest partly on a stored DFT result in ABINIT's r²SCAN, shifted by a fit to the scale of our DFT code's r²SCAN, and partly on a structure that a learned potential relaxed, and DFT didn't."]}, "run_times": {"this_property": ["Our DFT code, r²SCAN single point with density of states (22 atoms, 75 k-points, 500-point k-mesh for the density of states): 87 s on 16 vCPUs (Intel Xeon)."]}}